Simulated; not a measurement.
{"property": "how strain changes a point defect's energies", "host": "polar Hf0.5Zr0.5O2 with its cations ordered", "formula": "HfZrO4", "defect": "Y on a site of Hf paired with an interstitial H", "symbol": "Y_Hf–H_i", "method": "Plane-wave PAW DFT, in a supercell of 144 sites with one k-point away from Γ, Gaussian smearing of 0.01 eV and no symmetry, at 0 K and without vibrations, dispersion or spin–orbit coupling. Each charge starts from its own lowest site, structure and spin, which a search of many sites, rebonded shapes and random moves had found in r²SCAN and HSE06, without strain and with an older build. HSE06 relaxed the atoms to 0.005 eV/Å without strain, and to 0.01 at each strain of the series. DD-r²SCAN and r²SCAN each moved the atoms again, without strain. Each method has its own lattice and elastic constants, and its cutoff's middle is 510 eV in HSE06, 570 eV in DD-r²SCAN and 570 eV in r²SCAN. DD-r²SCAN is a dielectric-dependent global hybrid on r²SCAN, whose 20.5% of exact exchange is the inverse of r²SCAN's optical permittivity. Each relaxed cell was searched for lower electronic states, with an open shell's net spin held. A strained one starts from the unstrained structure and magnetic order, so another form may come lower under strain. Dipoles come from the stress less the perfect supercell's, averaged over the defect's own symmetry. Charged formation energies have Kumagai and Oba's correction, with r²SCAN's static permittivity and its slope in the strain. Their dipoles take the band edge's own slope, in place of the program's estimated offset.", "known_error": "Against measurements, and as a share of their mean size, HSE06 missed the volumes of 12 dopants in Si, Ge, GaAs and diamond by 20% on average, the pressure shifts of 16 levels in Si, Ge, GaAs and InP by 19%, and the traceless dipoles of 6 defects in Si and diamond by 26%, with every clear sign right. Most of those levels' shifts are largely the band's own. No other host was checked, and so no oxide or nitride.", "definitions": "Strain and stress are positive in tension. The conventional cell's a lies along x and its b in the plane of x and y, and tensors are listed as xx, yy, zz, yz, xz and xy. The elastic dipole is minus the formation energy's slope in the strain, with the atoms' chemical potentials fixed. The relaxation volume is that energy's slope in the pressure, where 1 Å³ is 6.24 meV/GPa. It's the crystal's change of volume at a fixed number of sites. An atom's listed neighbours are only its nearest, and may leave out bonds that are over about a tenth longer. A charged defect's values depend on where its electrons go, and have the Fermi level tied to the valence band's top unless they name the conduction band. Where a strain splits either edge, dipoles and slopes take its mean, while the series takes the highest valence state and the lowest conduction one. Under biaxial strain the crystal is a film on the named plane with a free face, and under uniaxial stress a bar along the named direction with free sides, both by linear elasticity. The values hold only for the printed form and its copies under the host's symmetry. Any form on an unlike site or along an unlike bond wasn't strained, though it can lie close in energy and have slopes of the other sign.", "notes": ["All the methods share a supercell and k-point that needn't have the host's symmetry. Where an unpaired electron has nearly equal orbitals to choose from, that can pick one or turn the dipole."], "host_crystal": {"space_group": "Pc", "a_b_c_Å": {"HSE06": [5.256, 5.046, 5.072], "DD-r²SCAN": [5.242, 5.034, 5.059], "r²SCAN": [5.265, 5.051, 5.078]}, "β_in_HSE06_degrees": 90.2, "volume_per_atom_Å3": {"HSE06": 11.21, "DD-r²SCAN": 11.13, "r²SCAN": 11.25}, "bulk_modulus_GPa": {"HSE06": 215, "DD-r²SCAN": 227, "r²SCAN": 214}, "elastic_constants_in_HSE06_GPa": {"C11": 370, "C12": 141, "C13": 105, "C22": 415, "C23": 132, "C25": 3, "C33": 406, "C35": 3, "C44": 95, "C46": -2, "C55": 88, "C66": 130}, "band_gap_eV": {"HSE06": 5.63, "DD-r²SCAN": 6.36, "r²SCAN": 4.47}, "gap_under_pressure_meV_per_GPa": {"HSE06": 10.9, "DD-r²SCAN": 13.5, "r²SCAN": 13.0}, "dipole_to_add_per_unit_charge_for_the_conduction_band_in_HSE06_eV": [-0.3, 3.6, 4.3, 0.0, 0.6, 0.0]}, "states": [{"charge": 1, "net_spin_μB": 1, "structure_in_HSE06": {"point_group_within_0.04_Å": "1", "in_words": "One Y has 7 O at 2.14 to 2.38 Å, and lies on a site of Hf, which in the perfect crystal has 7 neighbours at a mean 2.15 Å. One H lies between the sites, with 1 O at 0.97 Å. The largest moments, in μB, are 0.58 on O and 0.31 on O.", "nearest_atoms_Å": ["Y -1.34 -0.25 0.14", "H 1.34 0.25 -0.16", "O 0.64 0.79 -0.55", "O -2.13 1.58 -0.64", "O -2.68 -1.29 1.50", "O -2.90 -1.30 -1.14", "O -0.11 -1.64 -1.17", "O 0.03 -1.60 1.47", "O -0.52 0.91 2.05", "O 1.75 1.44 1.92"]}, "Bader_charges_and_volumes_in_HSE06": "Y +2.28 e and 11.4 Å³; H +0.58 e and 1.6 Å³; the perfect host's Hf +2.78 e and 9.7 Å³; the perfect host's O -1.38 e and 11.9 Å³; the perfect host's Zr +2.74 e and 9.8 Å³", "elastic_dipole_eV": {"HSE06": [9.2, 13.9, 14.2, -0.1, 2.0, 0.8], "DD-r²SCAN": [11.0, 13.5, 14.0, 0.9, 2.0, -0.4], "r²SCAN": [9.4, 13.5, 13.9, -0.2, 1.7, 1.8]}, "relaxation_volume_Å3": {"HSE06": 9.1, "DD-r²SCAN": 9.0, "r²SCAN": 9.1}, "relaxation_volume_with_the_Fermi_level_at_the_conduction_band_Å3": {"HSE06": 10.8, "DD-r²SCAN": 11.2, "r²SCAN": 11.2}, "slopes_of_the_formation_energy": {"meV_per_%_of_biaxial_strain": {"(0 0 1)": {"HSE06": -148, "DD-r²SCAN": -161, "r²SCAN": -146}}, "meV_per_%_of_strain_under_uniaxial_stress": {"[1 0 0]": {"HSE06": -28, "DD-r²SCAN": -45, "r²SCAN": -30}}}}, {"charge": 0, "net_spin_μB": 0, "structure_in_HSE06": {"point_group_within_0.1_Å": "1", "in_words": "One Y has 7 O at 2.15 to 2.34 Å, and lies on a site of Hf, which in the perfect crystal has 7 neighbours at a mean 2.15 Å. One H lies between the sites, with 1 O at 0.97 Å.", "nearest_atoms_Å": ["Y -1.35 -0.23 0.17", "H 1.35 0.23 -0.19", "O 0.64 0.78 -0.53", "O -2.15 1.58 -0.66", "O -2.73 -1.30 1.47", "O -0.69 0.80 2.10", "O -0.13 -1.62 -1.19", "O -2.91 -1.29 -1.16", "O 0.02 -1.61 1.45"]}, "Bader_charges_and_volumes_in_HSE06": "Y +2.27 e and 11.4 Å³; H +0.58 e and 1.6 Å³", "elastic_dipole_eV": {"HSE06": [9.2, 11.3, 11.9, 0.7, 0.3, 2.4], "DD-r²SCAN": [10.1, 11.9, 12.2, 0.7, 0.4, 2.3], "r²SCAN": [9.5, 11.4, 11.9, 0.7, 0.3, 2.2]}, "relaxation_volume_Å3": {"HSE06": 8.0, "DD-r²SCAN": 8.0, "r²SCAN": 8.1}, "slopes_of_the_formation_energy": {"meV_per_%_of_biaxial_strain": {"(0 0 1)": {"HSE06": -136, "DD-r²SCAN": -146, "r²SCAN": -138}}, "meV_per_%_of_strain_under_uniaxial_stress": {"[1 0 0]": {"HSE06": -40, "DD-r²SCAN": -43, "r²SCAN": -41}}}}, {"charge": -2, "net_spin_μB": 0, "structure_in_HSE06": {"point_group_within_0.1_Å": "1", "in_words": "One Y has 7 O at 2.23 to 2.43 Å and 1 H at 2.37 Å, and lies 0.15 Å from a site of Hf, which in the perfect crystal has 7 neighbours at a mean 2.15 Å. One H lies between the sites, with 1 Zr at 1.99 Å, 1 Hf at 2.09 Å, 4 O at 2.18 to 2.33 Å and 1 Y at 2.37 Å. One O has 1 Zr at 2.07 Å, 1 H at 2.18 Å, 1 Hf at 2.18 Å, 1 Y at 2.23 Å, 1 Zr at 2.31 Å and 2 O at 2.41 to 2.43 Å, and lies 0.71 Å from a site of O, which in the perfect crystal has 3 neighbours at a mean 2.11 Å.", "nearest_atoms_Å": ["O -0.67 -0.11 -1.03", "H 0.13 -1.09 0.75", "Y 0.55 1.20 0.30", "Zr 0.26 -1.40 2.71", "Zr 0.25 -1.37 -2.38", "Hf -1.89 -1.36 0.29", "O 2.36 0.22 -0.56", "O -0.87 2.36 1.56", "O -0.88 -2.92 1.54", "O -1.55 -0.37 2.10", "O 1.16 0.36 2.32", "O 1.89 -2.42 1.50", "Zr -2.23 1.16 -2.16", "O 1.72 2.71 -1.05", "O 1.88 2.71 1.56", "O -1.04 2.45 -1.04", "O -1.48 -0.35 -3.29", "O -2.98 0.28 -0.37"]}, "Bader_charges_and_volumes_in_HSE06": "Y +2.26 e and 11.5 Å³; H -0.56 e and 5.8 Å³; O -1.39 e and 11.2 Å³", "elastic_dipole_eV": {"HSE06": [5.0, 15.0, 19.0, 5.1, -2.4, -0.7], "DD-r²SCAN": [6.0, 15.9, 20.2, 5.4, -2.7, -0.8], "r²SCAN": [5.6, 15.0, 19.6, 5.2, -2.5, -0.8]}, "relaxation_volume_Å3": {"HSE06": 9.4, "DD-r²SCAN": 9.8, "r²SCAN": 9.9}, "relaxation_volume_with_the_Fermi_level_at_the_conduction_band_Å3": {"HSE06": 5.9, "DD-r²SCAN": 5.5, "r²SCAN": 5.7}, "slopes_of_the_formation_energy": {"meV_per_%_of_biaxial_strain": {"(0 0 1)": {"HSE06": -89, "DD-r²SCAN": -97, "r²SCAN": -88}}, "meV_per_%_of_strain_under_uniaxial_stress": {"[1 0 0]": {"HSE06": 24, "DD-r²SCAN": 24, "r²SCAN": 23}}}}], "levels": [{"transition": "(+1/0)", "notes": ["In r²SCAN it lies outside the gap."], "above_the_valence_band_eV": {"HSE06": 0.45, "DD-r²SCAN": 0.8, "r²SCAN": -0.15}, "growth_of_its_distance_from_the_valence_band_meV_per_GPa": {"HSE06": -7, "DD-r²SCAN": -6, "r²SCAN": -6}, "growth_of_its_distance_from_the_conduction_band_meV_per_GPa": {"HSE06": 18, "DD-r²SCAN": 20, "r²SCAN": 19}}, {"transition": "(0/-2)", "above_the_valence_band_eV": {"HSE06": 4.03, "DD-r²SCAN": 4.39, "r²SCAN": 3.19}, "growth_of_its_distance_from_the_valence_band_meV_per_GPa": {"HSE06": 4, "DD-r²SCAN": 6, "r²SCAN": 5}, "growth_of_its_distance_from_the_conduction_band_meV_per_GPa": {"HSE06": 6, "DD-r²SCAN": 8, "r²SCAN": 8}}], "agreement_of_the_methods": "Each of the defect's volumes and slopes has 3 methods. Of the 15 that aren't close to zero, they agree on every sign, and their range is a median 8% of the largest size. They agree on the order of the charges' volumes.", "series_in_HSE06": {"hydrostatic_pressure": {"volume_change_%": [-1.5, 0.0, 1.5], "pressure_GPa": [3.38, 0.0, -3.06], "band_gap_eV": [5.668, 5.627, 5.598], "charge_+1": {"change_in_formation_energy_meV": [182, 0, -182], "the_same_at_the_conduction_band_meV": [223, 0, -210], "mean_distance_from_Y_to_its_7_nearest_O_Å": [2.261, 2.273, 2.285], "mean_distance_from_H_to_its_1_nearest_O_Å": [0.967, 0.967, 0.967]}, "charge_0": {"change_in_formation_energy_meV": [163, 0, -158], "mean_distance_from_Y_to_its_7_nearest_O_Å": [2.257, 2.269, 2.282], "mean_distance_from_H_to_its_1_nearest_O_Å": [0.967, 0.967, 0.968]}, "charge_-2": {"change_in_formation_energy_meV": [199, 0, -182], "mean_distance_from_Y_to_its_7_nearest_O_Å": [2.288, 2.3, 2.312], "mean_distance_from_H_to_its_1_nearest_Zr_Å": [1.986, 1.994, 2.003]}, "(+1/0)_above_the_valence_band_eV": [0.428, 0.447, 0.471], "(0/-2)_above_the_valence_band_eV": [4.05, 4.031, 4.019]}, "biaxial_strain_on_(0 0 1)": {"strain_%": [-2.0, -1.0, 0.0, 1.0, 2.0], "stress_GPa": [-10.21, -4.89, 0.0, 4.36, 8.01], "volume_change_per_unit_strain": 1.42, "band_gap_eV": [5.648, 5.638, 5.627, 5.625, 5.643], "rise_of_the_valence_top_beyond_its_mean_slope_meV": [0, -1, 0, -4, -19], "charge_+1": {"change_in_formation_energy_meV": [305, 149, 0, -144, -281], "the_same_at_the_conduction_band_meV": [326, 160, 0, -146, -265], "mean_distance_from_Y_to_its_7_nearest_O_Å": [2.249, 2.261, 2.273, 2.285, 2.296], "mean_distance_from_H_to_its_1_nearest_O_Å": [0.968, 0.967, 0.967, 0.967, 0.967]}, "charge_0": {"change_in_formation_energy_meV": [284, 140, 0, -131, -247], "mean_distance_from_Y_to_its_7_nearest_O_Å": [2.246, 2.257, 2.269, 2.281, 2.294], "mean_distance_from_H_to_its_1_nearest_O_Å": [0.968, 0.968, 0.967, 0.967, 0.967]}, "charge_-2": {"change_in_formation_energy_meV": [159, 89, 0, -88, -160], "mean_distance_from_Y_to_its_7_nearest_O_Å": [2.282, 2.291, 2.3, 2.31, 2.319], "mean_distance_from_H_to_its_1_nearest_Zr_Å": [2.027, 2.01, 1.994, 1.981, 1.972]}, "(+1/0)_above_the_valence_band_eV": [0.426, 0.438, 0.447, 0.46, 0.482], "(0/-2)_above_the_valence_band_eV": [3.969, 4.006, 4.031, 4.053, 4.075]}, "uniaxial_stress_along_[1 0 0]": {"strain_%": [-1.0, 0.0, 1.0], "stress_GPa": [-3.24, 0.0, 2.98], "volume_change_per_unit_strain": 0.55, "band_gap_eV": [5.607, 5.627, 5.648], "charge_+1": {"change_in_formation_energy_meV": [28, 0, -27], "the_same_at_the_conduction_band_meV": [8, 0, -5], "mean_distance_from_Y_to_its_7_nearest_O_Å": [2.269, 2.273, 2.276], "mean_distance_from_H_to_its_1_nearest_O_Å": [0.967, 0.967, 0.967]}, "charge_0": {"change_in_formation_energy_meV": [42, 0, -37], "mean_distance_from_Y_to_its_7_nearest_O_Å": [2.265, 2.269, 2.274], "mean_distance_from_H_to_its_1_nearest_O_Å": [0.967, 0.967, 0.968]}, "charge_-2": {"change_in_formation_energy_meV": [-25, 0, 23], "mean_distance_from_Y_to_its_7_nearest_O_Å": [2.294, 2.3, 2.306], "mean_distance_from_H_to_its_1_nearest_Zr_Å": [1.998, 1.994, 1.991]}, "(+1/0)_above_the_valence_band_eV": [0.462, 0.447, 0.437], "(0/-2)_above_the_valence_band_eV": [3.997, 4.031, 4.061]}}, "run_times": ["HSE06 relaxation and search for lower states of the perfect supercell, in the DFT code (144 atoms): 38 s on one H100.", "HSE06 relaxation and search for lower states, in the DFT code, 3 runs (145 atoms): 40 to 50 s each on one H100.", "HSE06 relaxations and searches for lower states under strain of the perfect supercell, in the DFT code, 2 runs (144 atoms): 71 to 140 s each on one H200.", "HSE06 relaxations and searches for lower states under strain of the perfect supercell, in the DFT code (144 atoms): 72 s on one H100.", "HSE06 relaxations and searches for lower states under strain, in the DFT code, 3 runs (145 atoms): 258 to 316 s each on one H100.", "DD-r²SCAN relaxation and search for lower states of the perfect supercell, in the DFT code (144 atoms): 51 s on one H100.", "DD-r²SCAN relaxation and search for lower states, in the DFT code, 3 runs (145 atoms): 49 to 82 s each on one H100.", "r²SCAN relaxation and search for lower states of the perfect supercell, in the DFT code (144 atoms): 185 s on 8 vCPUs (AMD EPYC).", "r²SCAN relaxation and search for lower states, in the DFT code, 3 runs (145 atoms): 641 to 1,158 s each on 8 vCPUs (Intel Xeon)."]}